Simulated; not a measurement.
{"series": "Competing phases: perovskite BaTiO₃ with 1 K for Ba in 8 formula units, made neutral, with its cations in a quasi-random order, stress-free", "what_changes": "what makes it neutral", "about": "These values are gathered from the members' own records, and the series may have further members that aren't given here. A pair of members is compared in the methods that have both. The methods disagree on it if two put it in opposite orders, each by more than any stated margin, and it's otherwise too close to tell if one is within that margin. Signs are counted likewise. A percentage is null where the mean size is within the margin. Agreement between methods doesn't show that they're right.", "quantities": [{"quantity": "its energy over the compounds into which it could split, in meV per formula unit", "methods_and_checks": ["DFT in VASP at 0 K, in small ordered cells, from structures that the learned potential PET-MAD proposed. Each functional has its own relaxations, but for HSE06, which is on the r²SCAN+rVV10 structures. For such cells it has no check against measurements. A doped cell is one arrangement in one shape of cell, either of which can decide the sign of a change."], "members": [{"member": "1 Nb for Ti", "r²SCAN+rVV10": 23.0, "PBEsol": 18.7, "LDA": 22.0, "HSE06": 21.1}, {"member": "1 Ta for Ti", "r²SCAN+rVV10": 27.7, "PBEsol": 23.5, "LDA": 29.0, "HSE06": 23.2}], "agreement": {"margin": 1.5, "all methods": {"on_each_member's_sign": {"agree": 2, "disagree": 0}, "on_each_pair's_order": {"agree": 1, "disagree": 0}}, "PBEsol against r²SCAN+rVV10": {"on_each_member's_sign": {"agree": 2, "disagree": 0}, "on_each_pair's_order": {"agree": 1, "disagree": 0}, "mean_difference": -4.25, "mean_absolute_difference_as_percent_of_the_mean_size": 16.8, "mean_absolute_difference_in_changes_between_members_as_percent_of_their_mean_size": 2.1}, "LDA against r²SCAN+rVV10": {"on_each_member's_sign": {"agree": 2, "disagree": 0}, "on_each_pair's_order": {"agree": 1, "disagree": 0}, "mean_difference": 0.15, "mean_absolute_difference_as_percent_of_the_mean_size": 4.5, "mean_absolute_difference_in_changes_between_members_as_percent_of_their_mean_size": 48.9}, "HSE06 against r²SCAN+rVV10": {"on_each_member's_sign": {"agree": 2, "disagree": 0}, "on_each_pair's_order": {"agree": 1, "disagree": 0}, "mean_difference": -3.2, "mean_absolute_difference_as_percent_of_the_mean_size": 12.6, "mean_absolute_difference_in_changes_between_members_as_percent_of_their_mean_size": 55.3}}}]}